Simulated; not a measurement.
{"material": "Fm-3m ZrN(100) on F-43m CdTe(100)", "family": "metals on semiconductors and insulators", "design": {"substrate": "CdTe", "film": "ZrN", "fit": 1}, "method": "One abrupt interface between two stoichiometric slabs in vacuum, at 0 K, with the film strained to the substrate. Indices are on the axes of each space group's standard setting. Each crystal was relaxed beforehand in r²SCAN+rVV10 in VASP. The learned potential PET-MAD ranked its faces and endings, and with D3 chose the arrangement, and but for magnetic metals and some other magnets set the film's thinning and inner displacements and each slab's far face, which DFT holds as they are. r²SCAN+rVV10 in our DFT code (PAW, 480 eV, dipole correction) relaxed up to 6 Å on each side of the interface, and the same atoms of each slab alone, for up to three pairs of endings. The values are those of the pair with the highest work of separation less the cost of its two cuts, which is the potential's less what the bare slabs gain in DFT. Band edges are those of the unstrained bulk crystals in HSE06, plus any spin–orbit shift from r²SCAN in VASP, lined up by the atoms' potentials in each slab's middle, and followed to the interface along any field there.", "check_against_measurements": {"summary": "The barriers were compared with published measurements on 249 pairs, whatever face was measured and with a pair's two barriers related by its measured gap, and were 0.45 eV off for electrons and 0.53 for holes (root mean square), with the largest misses on wide gaps. Their differences between two substrates under one metal beat predicting none, though for electrons only narrowly without the gaps of over 5 eV, but those between two metals on one substrate didn't: they were 0.44 eV off against 0.38, though 70% of those measured at 0.2 eV or more had the right sign. The works were compared with those of 62 pairs, mostly from liquid drops on ceramics or glass and then raised by 28% (the median by which the solid metals' calculated surface energies exceed their liquids' measured surface tensions), and were 0.76 J/m² too high on average, most of all on nitrides, SiC and diamond, and their differences were worse than predicting none (1.04 against 0.54 J/m²). The dipole is unchecked. Where two metals' barriers were calculated to differ by 0.65 eV or more, the measured difference was typically a third of that, so a ranking of metals is the calculation's, and may not hold in real contacts. The 25 electron barriers that were calculated at 0.6 eV or less, with 1.5 eV or more for holes, were 0.5 eV too low on average. About a fifth of the library was added after this comparison: most of its magnets, ordered alloys and semimetals, every crystal of over 24 atoms, and those with Pr, Nd or a noble gas. Eleven electron barriers with those metals, seven of them Cr's, were then 0.77 eV off, or 0.43 without Cr on BN, which was 2.2 eV too low. Three more were stopped unfinished.", "properties": {"electron barrier": {"bar": "missed, with an error in a change of substrate of 0.63 eV, against a bar of 0.40 and 1.31 for predicting no change", "least_change_taken_as_resolved": "0.65 eV"}, "hole barrier": {"bar": "missed, with an error in a change of substrate of 0.80 eV, against a bar of 0.40 and 1.71 for predicting no change", "least_change_taken_as_resolved": "0.8 eV"}}, "failed": {"a barrier's change between two metals on one substrate": "an error of 0.44 eV, against a bar of 0.40 and 0.38 for predicting no change", "work of separation": "an error in a change of 1.04 J/m², against a bar of 0.45 and 0.54 for predicting no change"}}, "known_limit": "Against measurements of liquid metals on crystals with a gap, this method's works of separation did worse than predicting no change. They are those of ideal, clean faces, and can be many times the measured ones, above all on diamond, SiC and nitrides. Our DFT code often warns that a k-mesh, which is shifted off Γ, lacks the crystal's symmetry. For 107 bulk crystals with that warning, the HSE06 gaps were within 0.1 eV of VASP's. Its effect on the slabs is untested.", "warnings": ["Nothing tests how far the two crystals would react in time, or whether this interface could be grown. Other faces, endings or oxygen contents can give very different values."], "caution": "Some of these results are doubtful; see the notes after them.", "substrate": {"formula": "CdTe", "space_group": "F-43m", "lattice_lengths_A": [6.527, 6.527, 6.527], "face": "(100)", "cells_in_the_ending": 2, "outer_planes_before_relaxing": "Cd, Te₂ at 1.6 Å", "on_the_relaxed_bare_face": "each element's outermost atom lies at a depth of 0.0 Å for Cd and 0.0 Å for Te", "hse06_gap_eV": 1.29, "r2scan_rvv10_gap_without_spin_orbit_coupling_eV": 1.17, "spin_orbit_coupling_included": true, "bare_ionisation_energy_eV": 5.3, "bare_electron_affinity_eV": 4.01}, "film": {"formula": "ZrN", "space_group": "Fm-3m", "lattice_lengths_A": [4.58, 4.58, 4.58], "face": "(100)", "cells_in_the_ending": 1, "outer_planes_before_relaxing": "ZrN, ZrN at 2.3 Å", "on_the_relaxed_bare_face": "each element's outermost atom lies at a depth of 0.0 Å for N and 0.2 Å for Zr", "note": "The lattice lengths are the unstrained crystal's, and the bare levels the strained film's.", "bare_work_function_eV": 2.19}, "fit": "4 cells of ZrN(100) on 2 of CdTe(100), with [01-1] along [001], in 42.6 Å² and 76 atoms; the film is strained by +0.8% and +0.8% in the plane and +0.0% along its normal", "values": {"electron_barrier_eV": 0.06, "hole_barrier_eV": 1.23, "work_of_separation_J_per_m2": 1.04, "shortest_distance_across_A": 2.87, "interface_dipole_eV": -1.88}, "standard_errors": {"electron_barrier_eV": 0.2, "hole_barrier_eV": 0.2, "interface_dipole_eV": 0.2}, "definitions": {"electron_barrier_eV": "The substrate's conduction edge less the Fermi level.", "hole_barrier_eV": "The Fermi level less the substrate's valence edge.", "work_of_separation_J_per_m2": "The energy to part the interface into two relaxed slabs, with the film still strained.", "shortest_distance_across_A": "The shortest distance between an atom of the substrate and one of the film.", "interface_dipole_eV": "How far joining raises the film's levels against the substrate's, from where a common vacuum level puts them.", "standard_errors": "Rough allowances for tied endings, a field in a slab, charge in r²SCAN's bands or a semimetal's gap on the k-mesh. They aren't statistical, and leave out the method's own error."}, "search": ["the learned potential PET-MAD, with D3's dispersion, relaxed 32 placings of 2 pairs of endings, and has a work of separation of 0.95 J/m² for this one", "CdTe(100) is made neutral by a partly filled outer plane, and ends, before relaxing and in 2 cells of its face, in Cd, Te₂ at 1.6 Å", "ZrN ends, before relaxing and in one cell of its face, in ZrN, ZrN at 2.3 Å"], "other_endings": ["in the same DFT with CdTe ending in Te, Cd₂ at 1.6 Å, which ranks 0.43 J/m² behind: electron barrier 1.01 eV, hole barrier 0.28 eV, dipole −3.78 eV and work of separation 0.86 J/m², with a bare ionisation energy of 6.25 eV for CdTe and Zr–Te nearest across (its joined cell's furthest atom, of Te, moved 1.25 Å; less sure, for a field in a slab, a rearranged joined cell and the start of a reaction or of mixing)"], "bonding": "shortest distance across 2.87 Å (N–Cd, the film's atom first); contacts within 1.17 times their covalent radii and 0.7 Å of both atoms' shortest: Zr–Cd 2.3 per nm² at 3.00 Å, Zr–Te 4.7 per nm² at 3.05 Å", "structure": {"cell_A": [[4.615, 4.615, 0.0], [-4.615, 4.615, 0.0], [0.0, 0.0, 48.0]], "symbols": "Cd Te Te Cd Cd Te Te Cd Cd Te Te Cd Cd Te Te Cd Cd Te Te Cd Cd Te Te Cd Cd Te Te Cd Zr N Zr N Zr N Zr N Zr N Zr N Zr N Zr N Zr N Zr N Zr N Zr N Zr N Zr N Zr N Zr N Zr N Zr N Zr N Zr N Zr N Zr N Zr N Zr N", "substrate_atoms": 28, "positions_from_the_learned_potential_A": [[-2.31, 6.92, 6.89], [-0.32, 2.31, 6.92], [0.32, 6.92, 6.92], [0.0, 0.0, 8.6], [0.0, 4.62, 8.6], [2.31, 4.6, 10.25], [-2.31, 4.63, 10.25], [-2.31, 6.92, 11.87], [-2.31, 2.31, 11.87], [0.0, 2.31, 13.51], [-0.0, 6.92, 13.51], [-4.62, 4.62, 15.14], [0.0, 4.62, 15.14], [2.31, 4.62, 16.77], [-2.31, 4.62, 16.77], [-2.31, 6.92, 18.4], [-2.31, 2.31, 18.4], [-0.0, 2.31, 20.03], [-0.0, 6.92, 20.03], [-4.62, 4.62, 21.66], [0.0, 4.62, 21.66], [2.3, 4.6, 23.28], [-2.3, 4.59, 23.32], [2.28, 2.33, 24.92], [2.28, 6.85, 24.94], [0.01, 2.01, 26.57], [-0.0, 7.15, 26.57], [-1.2, 4.58, 26.94], [-0.17, 4.56, 40.92], [-0.17, 6.87, 41.11], [-2.48, 4.56, 38.74], [-0.17, 4.56, 38.77], [-0.17, 4.56, 36.47], [-0.17, 2.25, 36.47], [-2.48, 4.56, 34.18], [-0.17, 4.56, 34.18], [-0.18, 4.56, 31.9], [-2.47, 4.56, 31.84], [-2.54, 4.56, 29.63], [-0.13, 4.56, 29.63], [2.14, 6.87, 40.92], [-2.47, 4.56, 41.11], [-0.17, 6.87, 38.74], [2.14, 6.87, 38.77], [2.14, 6.87, 36.47], [2.14, 4.56, 36.47], [-0.17, 6.87, 34.18], [2.14, 6.87, 34.18], [2.14, 6.88, 31.9], [-0.17, 6.87, 31.84], [-0.17, 6.85, 29.59], [2.13, 6.86, 29.63], [2.14, 2.25, 40.92], [2.14, 4.56, 41.11], [-0.17, 2.25, 38.74], [2.14, 2.25, 38.77], [2.14, 2.25, 36.47], [-2.48, 4.56, 36.47], [-0.17, 2.25, 34.18], [2.14, 2.25, 34.18], [2.14, 2.25, 31.9], [-0.17, 2.25, 31.84], [-0.17, 2.27, 29.59], [2.13, 2.26, 29.63], [4.45, 4.56, 40.92], [-0.17, 2.25, 41.11], [2.14, 4.56, 38.74], [4.45, 4.56, 38.77], [4.45, 4.56, 36.47], [-0.17, 6.87, 36.47], [2.14, 4.56, 34.18], [4.45, 4.56, 34.18], [4.45, 4.56, 31.91], [2.14, 4.56, 31.85], [2.16, 4.56, 29.7], [4.44, 4.56, 29.64]], "relaxed_positions_A": [[-2.31, 6.92, 6.89], [-0.32, 2.31, 6.92], [0.32, 6.92, 6.92], [0.0, 0.0, 8.6], [0.0, 4.62, 8.6], [2.31, 4.6, 10.25], [-2.31, 4.63, 10.25], [-2.31, 6.92, 11.87], [-2.31, 2.31, 11.87], [0.0, 2.31, 13.51], [0.0, 6.92, 13.51], [-4.62, 4.62, 15.14], [0.0, 4.62, 15.14], [2.31, 4.62, 16.77], [-2.31, 4.62, 16.77], [-2.31, 6.92, 18.4], [-2.31, 2.31, 18.4], [0.0, 2.31, 20.03], [0.0, 6.92, 20.03], [-4.62, 4.62, 21.66], [0.0, 4.62, 21.66], [2.3, 4.6, 23.28], [-2.29, 4.6, 23.31], [2.37, 2.33, 24.94], [2.37, 6.86, 24.94], [0.08, 2.02, 26.57], [0.08, 7.15, 26.57], [-1.17, 4.59, 26.96], [-0.19, 4.56, 40.91], [-0.19, 6.87, 41.1], [-2.5, 4.56, 38.73], [-0.19, 4.56, 38.76], [-0.19, 4.56, 36.46], [-0.19, 2.26, 36.46], [-2.5, 4.56, 34.17], [-0.19, 4.56, 34.17], [-0.22, 4.56, 31.89], [-2.5, 4.56, 31.82], [-2.57, 4.56, 29.62], [-0.15, 4.56, 29.65], [2.11, 6.87, 40.91], [-2.5, 4.56, 41.1], [-0.2, 6.87, 38.73], [2.11, 6.87, 38.76], [2.11, 6.87, 36.46], [2.11, 4.56, 36.46], [-0.19, 6.87, 34.17], [2.11, 6.87, 34.17], [2.11, 6.88, 31.91], [-0.2, 6.87, 31.81], [-0.2, 6.86, 29.59], [2.11, 6.86, 29.64], [2.11, 2.26, 40.91], [2.11, 4.56, 41.1], [-0.2, 2.26, 38.73], [2.11, 2.26, 38.76], [2.11, 2.26, 36.46], [-2.5, 4.56, 36.46], [-0.19, 2.26, 34.17], [2.11, 2.26, 34.17], [2.11, 2.24, 31.91], [-0.2, 2.26, 31.81], [-0.2, 2.27, 29.59], [2.11, 2.27, 29.64], [4.42, 4.56, 40.91], [-0.19, 2.26, 41.1], [2.11, 4.56, 38.73], [4.42, 4.56, 38.76], [4.42, 4.56, 36.46], [-0.19, 6.87, 36.46], [2.11, 4.56, 34.17], [4.42, 4.56, 34.17], [4.42, 4.56, 31.91], [2.11, 4.56, 31.82], [2.12, 4.56, 29.68], [4.4, 4.57, 29.66]], "largest_force_eV_per_A": 0.021}, "notes_on_the_results": {"warnings": ["CdTe's bare levels, and so the dipole, are those of its partly filled plane, and may be far from a real surface's. So may the line-up, where the crystals hardly bond.", "The Fermi level has reached r²SCAN's own conduction band, whose carriers hold it back, so the barriers are less sure. The edges are read just behind the relaxed atoms.", "The joined cell has rearranged, moving an atom of Cd in CdTe by 1.7 Å, and another search could end elsewhere.", "Alone, the slab of CdTe has rearranged, moving an atom of Cd by 1.6 Å. Its bare levels are that slab's, and the work is measured against it."]}, "run_times": ["structure search with the learned potential PET-MAD and D3 (76 atoms): 150 s on 16 vCPUs (AMD EPYC).", "r²SCAN+rVV10 potentials and edges of a bulk crystal in our DFT code (2 atoms): 4 s on 16 vCPUs (AMD EPYC).", "HSE06 band edges of a bulk crystal in our DFT code (2 atoms): 9 s on 16 vCPUs (AMD EPYC).", "r²SCAN+rVV10 relaxation of a slab in our DFT code, 5 runs (28 to 76 atoms): 35 to 285 s each on 16 vCPUs (AMD EPYC).", "r²SCAN+rVV10 single point of a slab in our DFT code, 5 runs (28 to 76 atoms): 36 to 221 s each on 16 vCPUs (AMD EPYC)."]}